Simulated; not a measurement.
{"formula": "Mn5B2As", "space_group": "I4/mcm", "property": "Bader charges", "method": {"name": "r²SCAN, with Bader's analysis of the density", "program": "our DFT code", "known_error": "In our tests on over 100 crystals, our DFT code's and VASP's mean charges of an element differed by 0.01 e in the median, and by about 0.3 e at most, in perchlorates, where our DFT code's match a calculation with all the electrons."}, "notes": ["Sites are numbered by element in the order of the structure's list, and are given only where an element's atoms differ by 0.05 e or more.", "A Bader charge is not an oxidation state: in a salt it's usually smaller, and in an alloy it also counts how the atoms share the space.", "Our own script averages the atoms' charges, and gives any maximum of the density on a bond between two like atoms of a non-metal or metalloid to those atoms.", "Electrons between the atoms, as in an electride, count as an atom's unless the density has a maximum there.", "The remaining notes are on the crystal's structure and ground state.", "r²SCAN can give a metal moments that are too large, or that the real one lacks, and can choose the wrong order."], "structure": {"cell": {"a": 5.628, "c": 10.756}, "sites": [["Mn", "4c", 0, 0, 0], ["Mn", "16l", 0.1703, 0.6703, 0.1324], ["B", "8h", 0.3816, 0.8816, 0], ["As", "4a", 0, 0, 0.25]], "relaxed_in": "r²SCAN", "starting_structure": "a guess, made by putting other elements into another crystal's structure, and relaxing or resizing it with learned potentials"}, "values": {"mean_charges_e": {"Mn": 0.56, "B": -0.87, "As": -1.06}, "charges_of_unlike_sites_e": {"Mn1": 0.39, "Mn2": 0.6}, "mean_basin_volumes_Å3": {"Mn": 10.2, "B": 8.8, "As": 16.7}}, "ground_state": {"method": "r²SCAN", "program": "our DFT code", "energy_above_hull_meV_per_atom": 79, "magnetic_order": "ferromagnetic"}, "run_times": {"this_property": ["Our DFT code, r²SCAN single point with Bader charges (16 atoms, 600 k-points, spin-polarised): 42 s on 16 vCPUs (AMD EPYC)."]}}